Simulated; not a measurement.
{"formula": "GdY7O12", "space_group": "I2_12_12_1", "property": "Bader charges", "method": {"name": "r²SCAN, with Bader's analysis of the density", "program": "our DFT code", "known_error": "In our tests on over 100 crystals, our DFT code's and VASP's mean charges of an element differed by 0.01 e in the median, and by about 0.3 e at most, in perchlorates, where our DFT code's match a calculation with all the electrons."}, "notes": ["A Bader charge is not an oxidation state: in a salt it's usually smaller, and in an alloy it also counts how the atoms share the space.", "Our own script averages the atoms' charges, and gives any maximum of the density on a bond between two like atoms of a non-metal or metalloid to those atoms.", "The remaining notes are on the crystal's structure and ground state.", "The gap in r²SCAN is typically 20 to 30% too narrow, by our tests.", "r²SCAN can choose the wrong magnetic order, or give one to a crystal that really has none."], "caution": "The crystal's structure or ground state is in some doubt; see the notes after the results.", "structure": {"cell": {"a": 10.63, "b": 10.633, "c": 10.639}, "sites": [["Gd", "4c", 0, 0.25, 0.2181], ["Y", "4a", 0.2832, 0, 0.25], ["Y", "4a", 0.7816, 0, 0.25], ["Y", "4b", 0.25, 0.2167, 0], ["Y", "4b", 0.25, 0.7176, 0], ["Y", "4c", 0, 0.25, 0.7174], ["Y", "8d", 0.0007, 0.4998, 0.9988], ["O", "8d", 0.0982, 0.1408, 0.8698], ["O", "8d", 0.0996, 0.3608, 0.3718], ["O", "8d", 0.1297, 0.4012, 0.6414], ["O", "8d", 0.1307, 0.0963, 0.139], ["O", "8d", 0.1404, 0.13, 0.5985], ["O", "8d", 0.1423, 0.3706, 0.0979]], "relaxed_in": "r²SCAN", "starting_structure": "a guess, made by putting other elements into another crystal's structure, and relaxing or resizing it with learned potentials"}, "values": {"mean_charges_e": {"Gd": 2.12, "Y": 2.21, "O": -1.47}, "mean_basin_volumes_Å3": {"Gd": 15.2, "Y": 13.0, "O": 16.2}}, "ground_state": {"method": "r²SCAN", "program": "our DFT code", "energy_above_hull_meV_per_atom": 1, "magnetic_order": "ferromagnetic", "kind_of_order_is_decided_in_this_method": false}, "notes_on_the_results": {"notes": ["The remaining notes are on the crystal's structure and ground state.", "The magnetic order is undecided, since the lowest states are too close to rank with confidence.", "The gap depends on the order: in r²SCAN and on the same k-points, another state, with opposed spins and no net moment, has a gap that is 0.08 eV wider."]}, "run_times": {"this_property": ["Our DFT code, r²SCAN single point with Bader charges (40 atoms, 72 k-points, spin-polarised): 1.8 min on 16 vCPUs (AMD EPYC)."]}}